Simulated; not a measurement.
{"title": "Ag dissolved in ordered Ta₄N₃", "series": ["Ag in conducting nitrides, between the sites", "Ag in conducting nitrides, on a metal's site", "Ag in conducting nitrides, on a non-metal's site", "Guests in ordered Ta₄N₃, between the sites", "Guests in ordered Ta₄N₃, on the N site", "Guests in ordered Ta₄N₃, on the Ta site"], "method": "Plane-wave PAW DFT in our DFT code, in a neutral periodic cell of the ideal crystal, of fixed size, at 0 K, with no zero-point energy or spin–orbit coupling. The learned potentials PET-MAD-S 1.6 and PET-OMat-S 1.0 proposed starting structures, and give none of the values. r²SCAN relaxed them with quicker settings: a 2×2×2 k-mesh, a smearing of 0.2 eV, coarser grids, larger cores for a host's late metals, and plane waves that fade out around 390 eV. r²SCAN's energies are single points at those structures, on a 6×6×6 mesh (interpolated from a coarser one) with that cutoff at 510 eV and a search for lower electronic and magnetic states, and are extrapolated from a smearing of 0.1 eV to none. PBEsol, RPBE and optB86b-vdW gave single points on the coarse mesh, with spin only where r²SCAN has moments and with those structures stretched to each one's own lattice, and take r²SCAN's correction for the mesh. Tantalum has 13 valence electrons.", "definitions": "A solution energy is that of putting one guest atom in the crystal, and is positive where that costs energy. The guest comes from face-centred cubic Ag. A removed host atom joins its own pure element (body-centred cubic Ta; N₂ gas), so energies for different sites aren't for one equilibrium. A relaxation volume is by how much the defect would swell the crystal at a fixed shape (which the bulk modulus also assumes), from the cell's pressure. The strain energy is roughly what that swelling would take off the solution energy, and hasn't been taken off.", "known_errors": "These solution energies haven't been checked against measurements. In tests, a final mesh 1.6 times as dense moved 9 solution energies by 0.03 eV on average (0.9% of their size, and 0.06 eV at most). Cells of twice the size moved 15 solution energies by 0.05 eV on average (1.4% of their size, and 0.19 eV at most). VASP in our DFT code's place moved 9 solution energies by 0.01 eV on average (0.3% of their size, and 0.03 eV at most).", "host": {"name": "ordered Ta₄N₃", "structure": "Nb₄N₃ type, which is rock salt with ordered vacancies on a quarter of the nitrogen sites", "space_group": "I4/mmm (139)", "r²SCAN lattice constants, Å": [4.381, 4.381, 8.578], "r²SCAN bulk modulus, GPa": 324, "supercell": "112 sites, at least 12.26 Å from their images", "formation energy, eV per atom": {"r²SCAN": -1.06, "PBEsol": -1.1, "RPBE": -0.75, "optB86b-vdW": -1.09}, "r²SCAN mean Bader charges, e": {"Ta": 1.41, "N": -1.89}}, "sites": {"on the Ta site": {"solution energy, eV": {"against pure Ta": {"r²SCAN": 2.71, "PBEsol": 3.11, "RPBE": 2.67, "optB86b-vdW": 2.91}}, "agreement": "r²SCAN, PBEsol, RPBE and optB86b-vdW put it from 2.67 to 3.11 eV, a spread of 16% of r²SCAN's value.", "in r²SCAN": {"guest's nearest atoms' distances, Å": {"N": [2.38, 2.38, 2.38, 2.38, 2.96], "Ta": [2.73, 2.73, 2.73, 2.73]}, "guest's Bader charge, e": 0.04, "guest's Bader volume, Å³": 14.7, "guest's moment, μB": 0.0, "relaxation volume, Å³": 3.5, "those distances in the perfect crystal, Å": {"N": [2.2, 2.2, 2.2, 2.2, 2.3]}, "guest's distance from the site, Å": 0.55, "largest move of a host atom, Å": 0.12, "strain energy of the fixed cell, eV": 0.01, "atoms around the guest (x y z from it, Å)": "N 0.00 2.27 0.72; N 0.00 -2.27 0.72; N -2.27 0.00 0.72; N 2.27 0.00 0.72; Ta 0.00 2.31 -1.45; Ta -2.31 0.00 -1.45; Ta 2.31 0.00 -1.45; Ta 0.00 -2.31 -1.45; N 0.00 0.00 2.96; Ta -2.17 2.17 0.86; Ta -2.17 -2.17 0.86; Ta 2.17 2.17 0.86; Ta 2.17 -2.17 0.86; Ta 0.00 0.00 -3.38; N -2.19 2.19 -1.43; N 2.19 2.19 -1.43; N -2.19 -2.19 -1.43; N 2.19 -2.19 -1.43", "each Wyckoff site's energy over the lowest, with the quicker settings, eV": [["4c", 1.44], ["4e", 0.0]]}}, "on the N site": {"solution energy, eV": {"against pure N": {"r²SCAN": 8.84, "PBEsol": 9.03, "RPBE": 8.0, "optB86b-vdW": 8.77}}, "agreement": "r²SCAN, PBEsol, RPBE and optB86b-vdW put it from 8.00 to 9.03 eV, a spread of 12% of r²SCAN's value.", "in r²SCAN": {"guest's nearest atoms' distances, Å": {"Ta": [2.46, 2.46, 2.46, 2.46, 2.51, 2.51], "N": [3.11, 3.11, 3.11, 3.11, 3.11, 3.11, 3.11, 3.11]}, "guest's Bader charge, e": -1.21, "guest's Bader volume, Å³": 16.7, "guest's moment, μB": 0.0, "relaxation volume, Å³": 17.0, "those distances in the perfect crystal, Å": {"Ta": [2.19, 2.19, 2.19, 2.19, 2.3, 2.3]}, "guest's distance from the site, Å": 0.0, "largest move of a host atom, Å": 0.27, "strain energy of the fixed cell, eV": 0.22, "atoms around the guest (x y z from it, Å)": "Ta 0.00 2.46 0.00; Ta -2.46 0.00 0.00; Ta 2.46 0.00 0.00; Ta 0.00 -2.46 0.00; Ta 0.00 0.00 2.51; Ta 0.00 0.00 -2.51; N -2.21 0.00 2.19; N -2.21 0.00 -2.19; N 0.00 2.21 2.19; N 0.00 2.21 -2.19; N 0.00 -2.21 -2.19; N 2.21 0.00 -2.19; N 0.00 -2.21 2.19; N 2.21 0.00 2.19", "each Wyckoff site's energy over the lowest, with the quicker settings, eV": [["2a", 0.0], ["4d", 1.42]]}}, "added, as an interstitial": {"solution energy, eV": {"r²SCAN": 7.01, "PBEsol": 6.46, "RPBE": 6.65, "optB86b-vdW": 6.43}, "agreement": "r²SCAN, PBEsol, RPBE and optB86b-vdW put it from 6.43 to 7.01 eV, a spread of 8% of r²SCAN's value.", "in r²SCAN": {"form": "The guest lies off the sites, 1.99 Å from the nearest.", "guest's nearest atoms' distances, Å": {"Ta": [2.42, 2.43, 2.48, 2.48, 2.48, 2.48], "N": [3.06, 3.06, 3.06, 3.07, 3.07, 3.07, 3.07, 3.07, 3.1, 3.1, 3.1, 3.1]}, "guest's Bader charge, e": -1.03, "guest's Bader volume, Å³": 16.3, "guest's moment, μB": 0.0, "relaxation volume, Å³": 17.2, "atoms around the guest (x y z from it, Å)": "Ta 0.01 -0.01 2.42; Ta 0.00 -0.01 -2.43; Ta 0.00 2.48 0.00; Ta -2.48 0.00 0.00; Ta 2.48 0.00 0.00; Ta 0.00 -2.48 0.00; N 0.00 2.19 2.14; N 0.00 2.20 -2.14; N -2.20 0.00 -2.13; N 2.20 0.00 -2.14; N -2.20 0.00 2.14; N 2.20 0.00 2.14; N 0.00 -2.21 2.13; N 0.00 -2.20 -2.14; N -2.19 2.19 0.00; N 2.19 2.19 0.00; N -2.19 -2.20 0.00; N 2.19 -2.20 0.00", "strain energy of the fixed cell, eV": 0.23}}}, "notes_on_the_results": {"doubts": ["In r²SCAN this ideal crystal would gain by forming vacancies at any chemical potentials, so a real one probably differs from it, and nothing is given for an equilibrium."]}, "run_times": ["r²SCAN relaxation of the perfect supercell, in our DFT code (112 atoms): 73 s on 16 vCPUs (AMD EPYC).", "r²SCAN single points at the full cutoff, on the fine mesh with a search for lower electronic states, and on the coarse mesh, in our DFT code (112 atoms): 1,028 s on 16 vCPUs (AMD EPYC).", "single points in PBEsol, RPBE, optB86b-vdW, in our DFT code, 3 runs (112 atoms): 108 to 600 s each on 8 vCPUs (AMD EPYC, Intel Xeon).", "relaxations of a reference crystal or molecule in each functional, in our DFT code, 8 runs (1 to 7 atoms): 5 to 128 s each on 8 vCPUs (AMD EPYC).", "a search for single sites' forms with the learned potential PET-MAD-S 1.6, which only proposes structures, 2 runs (112 atoms): 250 to 282 s each on 4 vCPUs (AMD EPYC, Intel Xeon).", "r²SCAN relaxations of one site, in our DFT code, 2 runs (112 atoms): 376 to 404 s each on 8 vCPUs (AMD EPYC).", "r²SCAN single points at the full cutoff, on the fine mesh with a search for lower electronic states, and on the coarse mesh, in our DFT code, 2 runs (112 atoms): 514 to 4,126 s each on 32 vCPUs (AMD EPYC, Intel Xeon).", "a search for forms and paths with the learned potential PET-MAD-S 1.6, which only proposes structures, 2 runs (113 atoms): 2,400 to 2,858 s each on 8 vCPUs (Intel Xeon).", "a stretch of the search for the lowest path, which is many r²SCAN relaxations and elastic bands, in our DFT code, 13 runs (113 atoms): 702 to 4,234 s each on 16 vCPUs (AMD EPYC, Intel Xeon).", "a search for forms and paths with the learned potential PET-OMat-S 1.0, which only proposes structures (113 atoms): 2,273 s on 8 vCPUs (Intel Xeon).", "a stretch of the search for the lowest path, which is many r²SCAN relaxations and elastic bands, in our DFT code (113 atoms): 114 s on one H100.", "r²SCAN single points at the full cutoff, on the fine mesh with a search for lower electronic states, and on the coarse mesh, in our DFT code, 6 runs (113 atoms): 44 to 62 s each on one H100.", "single points in PBEsol, RPBE, optB86b-vdW, in our DFT code (113 atoms): 45 s on one H100.", "single points in HSE06, in our DFT code (113 atoms): 52 s on one H100."]}